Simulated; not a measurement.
{"material": "a (110) superlattice of perovskite SrTiO₃ and CaHfO₃, with 1 and 1 planes of cations in turn, stress-free", "wanted": "its energy against competing phases", "series": ["a (110) superlattice of perovskite SrTiO₃ and another oxide, with 1 and 1 planes of cations in turn, stress-free: that oxide changes", "a (hkl) superlattice of perovskite SrTiO₃ and CaHfO₃, with 1 and 1 planes of cations in turn, stress-free: the layers' plane changes"], "method": "Plane-wave PAW DFT in VASP 6.6.1 (a patched build, r10), at 0 K and without spin, in a neutral periodic cell, Sr₄Ca₄Ti₄Hf₄O₂₄. It has a cutoff of 600 eV, mostly the GW potentials, a correction for Pulay stress, and 8 k-points, moved a quarter of a step off Γ. The learned potential PET-MAD searched for distortions from 34 shaken starts, and PBEsol relaxed its lowest minimum. Each functional relaxed the atoms and the lattice itself, and went on downhill wherever a vibration at Γ was unstable, alone or with a strain, whose stiffness was taken from the learned potential. So only distortions with this cell's period were tried. Each other phase has its own search and relaxations, in a cell and on a k-mesh of its own. HSE06's energies are for the r²SCAN+rVV10 structures, as PBEsol's on a fine k-mesh plus the hybrid's change from it on a coarse one.", "definitions": "A formula unit is that of the undoped host, SrTiO₃, with its share of any added or missing atoms. Energies have no zero-point or thermal part, and no surfaces. A cell's framework is the bonds of the cations on Ti's sites, up to 1.3 times each one's mean length. The cell counts as its phase while it keeps most of the ideal framework's bonds, gains few others, and keeps roughly its shape, so it may be tilted, distorted, or rebuilt around a dopant. Coordinations are Hoppe's effective ones. Other compounds of these elements, which weren't tried, may lie lower.", "known_errors": ["These energies have no check against measurements for such oxides.", "No superlattice has a check against measurements.", "In four cases, finer k-meshes moved these energies by up to 1.5 meV per formula unit (6% of that difference), and HSE06's by up to 4 meV (1% of that one).", "The learned potential slightly favours polar forms. Of the first 135 cells that were searched again from another seed, two ended lower, by 1 and 4 meV per formula unit. "], "a_formula_unit_could_split_into": {"perovskite SrTiO₃": 0.5, "perovskite CaHfO₃": 0.5}, "its energy over the compounds into which it could split, in meV per formula unit": {"r²SCAN+rVV10": 106.9, "PBEsol": 94.0, "LDA": 114.2, "HSE06": 89.6, "methods_agree_on_the_sign": "yes"}, "each_phase_in_r²SCAN+rVV10": {"perovskite": {"space_group": "Ccc2", "a_b_c_A": [3.923, 3.923, 4.029], "volume_per_formula_unit_A3": 62.01, "mean_bond_A_and_coordination": {"Sr": [2.686, 9.6], "Ca": [2.431, 6.2], "Hf": [2.068, 6.0], "Ti": [1.924, 5.0]}, "framework's_bonds": {"ideal": 48, "lost": 0, "new": 0}, "largest_shift_from_an_ideal_site_A": 0.55, "HSE06_gap_eV": 4.73}, "perovskite SrTiO₃": {"space_group": "Cc", "a_b_c_A": [3.899, 3.899, 3.894], "volume_per_formula_unit_A3": 59.2, "mean_bond_A_and_coordination": {"Sr": [2.743, 11.7], "Ti": [1.949, 5.9]}, "framework's_bonds": {"ideal": 24, "lost": 0, "new": 0}, "largest_shift_from_an_ideal_site_A": 0.13, "HSE06_gap_eV": 3.49}, "perovskite CaHfO₃": {"space_group": "Pnma", "a_b_c_A": [3.98, 3.98, 3.971], "volume_per_formula_unit_A3": 62.87, "mean_bond_A_and_coordination": {"Ca": [2.443, 6.4], "Hf": [2.079, 6.0]}, "framework's_bonds": {"ideal": 24, "lost": 0, "new": 0}, "largest_shift_from_an_ideal_site_A": 0.62, "HSE06_gap_eV": 6.17}}, "run_times": ["a search with the learned potential PET-MAD, 3 runs (20 to 40 atoms): 56 to 226 s each on 16 vCPUs (AMD EPYC, Intel Xeon).", "PBEsol relaxation in VASP, 2 runs (40 atoms): 325 to 456 s each on 32 vCPUs (AMD EPYC).", "PBEsol forces on displaced atoms in VASP, 4 runs (40 atoms): 1,246 to 2,200 s each on 32 vCPUs (AMD EPYC, Intel Xeon).", "r²SCAN+rVV10 relaxation in VASP (40 atoms): 871 s on 32 vCPUs (AMD EPYC).", "PBEsol permittivity and Born charges by perturbation theory in VASP, 2 runs (40 atoms): 1,548 to 2,311 s each on 32 vCPUs (AMD EPYC, Intel Xeon).", "r²SCAN+rVV10 forces on displaced atoms in VASP, 4 runs (40 atoms): 616 to 1,307 s each on 32 vCPUs (AMD EPYC, Intel Xeon).", "r²SCAN+rVV10 relaxation under constant forces in VASP (40 atoms): 771 s on 32 vCPUs (Intel Xeon).", "r²SCAN+rVV10 levels on a fine mesh in VASP (40 atoms): 2,973 s on 32 vCPUs (AMD EPYC).", "PBEsol relaxation under constant forces in VASP (40 atoms): 190 s on 32 vCPUs (Intel Xeon).", "PBEsol levels on a fine mesh in VASP, 2 runs (40 atoms): 732 to 986 s each on 32 vCPUs (AMD EPYC, Intel Xeon).", "LDA relaxation in VASP (40 atoms): 607 s on 32 vCPUs (AMD EPYC).", "LDA forces on displaced atoms in VASP, 2 runs (40 atoms): 316 to 1,119 s each on 32 vCPUs (AMD EPYC, Intel Xeon).", "LDA permittivity and Born charges by perturbation theory in VASP (40 atoms): 1,756 s on 32 vCPUs (AMD EPYC).", "LDA relaxation under constant forces in VASP (40 atoms): 416 s on 32 vCPUs (AMD EPYC).", "LDA levels on a fine mesh in VASP (40 atoms): 687 s on 32 vCPUs (AMD EPYC).", "HSE06 single point in VASP, 3 runs (20 to 40 atoms): 371 to 2,207 s each on 32 vCPUs (AMD EPYC).", "dielectric-dependent hybrid single point in VASP (40 atoms): 1,794 s on 32 vCPUs (AMD EPYC).", "PBEsol relaxation in VASP, 4 runs (20 atoms): 111 to 316 s each on 16 vCPUs (AMD EPYC).", "PBEsol forces on displaced atoms in VASP, 4 runs (20 atoms): 459 to 1,289 s each on 16 vCPUs (AMD EPYC, Intel Xeon).", "r²SCAN+rVV10 relaxation in VASP, 3 runs (20 atoms): 293 to 1,237 s each on 16 vCPUs (AMD EPYC).", "PBEsol permittivity and Born charges by perturbation theory in VASP, 2 runs (20 atoms): 519 to 1,308 s each on 16 vCPUs (AMD EPYC).", "r²SCAN+rVV10 forces on displaced atoms in VASP, 5 runs (20 atoms): 593 to 840 s each on 16 vCPUs (AMD EPYC).", "LDA relaxation in VASP, 2 runs (20 atoms): 231 to 856 s each on 16 vCPUs (AMD EPYC).", "LDA forces on displaced atoms in VASP, 4 runs (20 atoms): 135 to 367 s each on 16 vCPUs (AMD EPYC).", "PBEsol levels on a fine mesh in VASP, 2 runs (20 atoms): 176 to 204 s each on 16 vCPUs (AMD EPYC)."]}